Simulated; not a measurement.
{"property": "how strain changes a point defect's energies", "host": "4H-SiC", "formula": "SiC", "defect": "Al on a site of Si paired with an interstitial C", "symbol": "Al_Si–C_i", "method": "Plane-wave PAW DFT, in a supercell of 400 sites with one k-point at Γ, Gaussian smearing of 0.01 eV and no symmetry, at 0 K and without vibrations, dispersion or spin–orbit coupling. Each charge starts from its own lowest site, structure and spin, which a search of many sites, rebonded shapes and random moves had found in r²SCAN and HSE06, without strain and with an older build. HSE06 relaxed the atoms to 0.005 eV/Å without strain, and to 0.01 at each strain of the series. DD-r²SCAN and r²SCAN each moved the atoms again, without strain. Each method has its own lattice and elastic constants, and its cutoff's middle is 390 eV in HSE06, 450 eV in DD-r²SCAN and 450 eV in r²SCAN. DD-r²SCAN is a dielectric-dependent global hybrid on r²SCAN, whose 15.1% of exact exchange is the inverse of r²SCAN's optical permittivity. G₀W₀ gives only the slope of the host's gap, on r²SCAN's orbitals and lattice and among 6×6×2 k-points. Each relaxed cell was searched for lower electronic states, with an open shell's net spin held. A strained one starts from the unstrained structure and magnetic order, so another form may come lower under strain. Dipoles come from the stress less the perfect supercell's, averaged over the defect's own symmetry. Charged formation energies have Kumagai and Oba's correction, with r²SCAN's static permittivity and its slope in the strain. Their dipoles take the band edge's own slope, in place of the program's estimated offset.", "known_error": "Against measurements, and as a share of their mean size, HSE06 missed the volumes of 12 dopants in Si, Ge, GaAs and diamond by 20% on average, the pressure shifts of 16 levels in Si, Ge, GaAs and InP by 19%, and the traceless dipoles of 6 defects in Si and diamond by 26%, with every clear sign right. Most of those levels' shifts are largely the band's own. No other host was checked, and so no oxide or nitride.", "definitions": "Strain and stress are positive in tension. The conventional cell's a lies along x and its b in the plane of x and y, and tensors are listed as xx, yy, zz, yz, xz and xy. The elastic dipole is minus the formation energy's slope in the strain, with the atoms' chemical potentials fixed. The relaxation volume is that energy's slope in the pressure, where 1 Å³ is 6.24 meV/GPa. It's the crystal's change of volume at a fixed number of sites. An atom's listed neighbours are only its nearest, and may leave out bonds that are over about a tenth longer. A charged defect's values depend on where its electrons go, and have the Fermi level tied to the valence band's top unless they name the conduction band. Where a strain splits either edge, dipoles and slopes take its mean, while the series takes the highest valence state and the lowest conduction one. Under biaxial strain the crystal is a film on the named plane with a free face, and under uniaxial stress a bar along the named direction with free sides, both by linear elasticity. Slopes are for the printed orientation under each equivalent plane or direction. The series takes at each sign the one that lowers the energy most, as if the defect could turn. Each charge is oriented and turned by itself, so the difference of two charges' printed slopes needn't be a level's. The values hold only for the printed form and its copies under the host's symmetry. Any form on an unlike site or along an unlike bond (basal instead of along c, or the reverse) wasn't strained, though it can lie close in energy and have slopes of the other sign.", "notes": ["By the search it can also take the charge -2 and +3, at which it wasn't strained."], "host_crystal": {"space_group": "P6_3mc", "a_b_c_Å": {"HSE06": [3.073, 3.073, 10.056], "DD-r²SCAN": [3.069, 3.069, 10.048], "r²SCAN": [3.078, 3.078, 10.077]}, "volume_per_atom_Å3": {"HSE06": 10.28, "DD-r²SCAN": 10.25, "r²SCAN": 10.33}, "bulk_modulus_GPa": {"HSE06": 233, "DD-r²SCAN": 235, "r²SCAN": 227}, "elastic_constants_in_HSE06_GPa": {"C11": 528, "C12": 115, "C13": 58, "C33": 577, "C44": 171, "C66": 207}, "band_gap_eV": {"HSE06": 3.15, "DD-r²SCAN": 3.51, "r²SCAN": 2.61}, "gap_under_pressure_meV_per_GPa": {"HSE06": 2.4, "DD-r²SCAN": 3.0, "r²SCAN": 2.2, "G₀W₀": 4.4}, "dipole_to_add_per_unit_charge_for_the_conduction_band_in_HSE06_eV": [-2.6, -2.6, 6.7, 0.0, 0.0, 0.0]}, "states": [{"charge": 1, "net_spin_μB": 0, "structure_in_HSE06": {"point_group_within_0.1_Å": "m", "in_words": "One Al has 4 C at 1.93 to 2.08 Å, and lies 0.28 Å from a site of Si, which in the perfect crystal has 4 neighbours at a mean 1.89 Å. One C has 1 C at 1.24 Å and 1 Si at 1.81 Å, and lies 0.67 Å from a site of C, which in the perfect crystal has 4 neighbours at a mean 1.88 Å. One C has 1 C at 1.24 Å and 2 Si at 1.88 Å, and lies 0.57 Å from a site of C, which in the perfect crystal has 4 neighbours at a mean 1.88 Å. The host's other largest moves are Si by 0.46 Å.", "nearest_atoms_Å": ["Al 1.17 0.68 0.51", "C -0.26 -0.15 -0.75", "C -0.91 -0.53 0.24", "Si -0.52 -0.30 -2.53", "Si -2.35 0.64 0.59", "Si -0.62 -2.35 0.59", "C 0.94 2.43 -0.24", "C 2.58 -0.41 -0.24", "C 0.92 0.53 2.42"]}, "Bader_charges_and_volumes_in_HSE06": "Al +2.37 e and 4.1 Å³; C -0.92 e and 11.0 Å³; C -1.05 e and 11.0 Å³; the perfect host's C -2.87 e and 16.3 Å³; the perfect host's Si +2.87 e and 4.3 Å³", "elastic_dipole_eV": {"HSE06": [17.5, 18.1, 24.9, -2.9, -4.9, -0.5], "DD-r²SCAN": [18.0, 18.4, 24.9, -2.8, -4.9, -0.4], "r²SCAN": [17.8, 18.1, 24.0, -2.8, -4.8, -0.2]}, "relaxation_volume_Å3": {"HSE06": 13.9, "DD-r²SCAN": 13.9, "r²SCAN": 14.1}, "relaxation_volume_with_the_Fermi_level_at_the_conduction_band_Å3": {"HSE06": 14.3, "DD-r²SCAN": 14.4, "r²SCAN": 14.5}, "slopes_of_the_formation_energy": {"meV_per_%_of_biaxial_strain": {"(0 0 1)": {"HSE06": -306, "DD-r²SCAN": -319, "r²SCAN": -317}}, "meV_per_%_of_strain_under_uniaxial_stress": {"[1 0 0], [1 1 0]": {"HSE06": -118, "DD-r²SCAN": -125, "r²SCAN": -125}, "[0 1 0]": {"HSE06": -128, "DD-r²SCAN": -132, "r²SCAN": -129}}}}, {"charge": 0, "net_spin_μB": 1, "structure_in_HSE06": {"point_group_within_0.04_Å": "m", "in_words": "One Al has 3 C at 1.94 Å and 2 C at 2.17 Å, and lies 0.19 Å from a site of Si, which in the perfect crystal has 4 neighbours at a mean 1.88 Å. One C has 1 C at 1.28 Å, 1 Si at 1.80 Å and 1 Si at 1.98 Å, and lies 0.67 Å from a site of C, which in the perfect crystal has 4 neighbours at a mean 1.88 Å. A second has the same distances. The host's other largest moves are Si by 0.31 Å and Si by 0.31 Å. The largest moments, in μB, are 0.24 on C and 0.24 on C.", "nearest_atoms_Å": ["C -0.23 0.87 -0.28", "C -0.87 -0.24 -0.28", "Al 1.09 -0.63 0.56", "Si -2.35 -0.76 0.59", "Si -0.52 2.42 0.59", "C 0.92 -2.43 -0.14", "C 2.57 0.42 -0.14", "C 0.92 -0.53 2.49", "Si -0.56 0.32 -2.15"]}, "Bader_charges_and_volumes_in_HSE06": "Al +2.38 e and 4.0 Å³; C -1.25 e and 11.3 Å³; C -1.25 e and 11.3 Å³", "elastic_dipole_eV": {"HSE06": [18.0, 28.5, 14.1, 0.6, -1.0, 9.1], "DD-r²SCAN": [18.3, 29.3, 14.1, 0.6, -1.1, 9.5], "r²SCAN": [17.8, 28.6, 13.5, 0.6, -1.0, 9.4]}, "relaxation_volume_Å3": {"HSE06": 13.9, "DD-r²SCAN": 14.0, "r²SCAN": 14.1}, "slopes_of_the_formation_energy": {"meV_per_%_of_biaxial_strain": {"(0 0 1)": {"HSE06": -438, "DD-r²SCAN": -451, "r²SCAN": -441}}, "meV_per_%_of_strain_under_uniaxial_stress": {"[1 0 0], [0 1 0]": {"HSE06": -110, "DD-r²SCAN": -114, "r²SCAN": -111}, "[1 1 0]": {"HSE06": -300, "DD-r²SCAN": -312, "r²SCAN": -306}}}}, {"charge": -1, "net_spin_μB": 0, "structure_in_HSE06": {"point_group_within_0.1_Å": "m", "in_words": "One Al has 3 C at 1.95 to 1.96 Å and 2 C at 2.12 Å, and lies 0.16 Å from a site of Si, which in the perfect crystal has 4 neighbours at a mean 1.88 Å. One C has 1 C at 1.34 Å and 2 Si at 1.78 to 1.87 Å, and lies 0.72 Å from a site of C, which in the perfect crystal has 4 neighbours at a mean 1.88 Å. A second has the same distances.", "nearest_atoms_Å": ["C -0.19 0.88 -0.29", "C -0.86 -0.28 -0.29", "Al 1.05 -0.61 0.58", "Si -2.32 -0.72 0.63", "Si -0.53 2.37 0.64", "Si -0.55 0.32 -2.04", "C 0.92 -2.43 -0.09", "C 2.57 0.42 -0.09", "C 0.90 -0.52 2.53"]}, "Bader_charges_and_volumes_in_HSE06": "Al +2.39 e and 4.0 Å³; C -1.53 e and 11.7 Å³; C -1.53 e and 11.8 Å³", "elastic_dipole_eV": {"HSE06": [17.0, 25.2, 19.7, 0.2, -0.3, 7.2], "DD-r²SCAN": [17.4, 26.1, 19.8, 0.2, -0.4, 7.6], "r²SCAN": [16.8, 25.5, 18.9, 0.2, -0.4, 7.5]}, "relaxation_volume_Å3": {"HSE06": 14.2, "DD-r²SCAN": 14.4, "r²SCAN": 14.4}, "relaxation_volume_with_the_Fermi_level_at_the_conduction_band_Å3": {"HSE06": 13.8, "DD-r²SCAN": 13.9, "r²SCAN": 14.0}, "slopes_of_the_formation_energy": {"meV_per_%_of_biaxial_strain": {"(0 0 1)": {"HSE06": -383, "DD-r²SCAN": -399, "r²SCAN": -389}}, "meV_per_%_of_strain_under_uniaxial_stress": {"[1 0 0], [0 1 0]": {"HSE06": -101, "DD-r²SCAN": -106, "r²SCAN": -104}, "[1 1 0]": {"HSE06": -251, "DD-r²SCAN": -265, "r²SCAN": -259}}}}], "levels": [{"transition": "(+1/0)", "notes": ["These charges' lowest forms are different centres, on unlike sites. So this level and its shifts hold only if the defect can move from one to the other."], "above_the_valence_band_eV": {"HSE06": 1.47, "DD-r²SCAN": 1.58, "r²SCAN": 1.13}, "growth_of_its_distance_from_the_valence_band_meV_per_GPa": {"HSE06": 0, "DD-r²SCAN": 0, "r²SCAN": 0}, "growth_of_its_distance_from_the_conduction_band_meV_per_GPa": {"HSE06": 2, "DD-r²SCAN": 3, "r²SCAN": 3}}, {"transition": "(0/-1)", "above_the_valence_band_eV": {"HSE06": 2.0, "DD-r²SCAN": 2.18, "r²SCAN": 1.62}, "growth_of_its_distance_from_the_valence_band_meV_per_GPa": {"HSE06": 2, "DD-r²SCAN": 2, "r²SCAN": 2}, "growth_of_its_distance_from_the_conduction_band_meV_per_GPa": {"HSE06": 0, "DD-r²SCAN": 1, "r²SCAN": 0}}], "agreement_of_the_methods": "Each of the defect's volumes and slopes has 3 methods. Of the 14 that aren't close to zero, they agree on every sign, and their range is a median 3% of the largest size.", "series_in_HSE06": {"hydrostatic_pressure": {"volume_change_%": [-1.5, 0.0, 1.5], "pressure_GPa": [3.6, 0.0, -3.38], "band_gap_eV": [3.154, 3.146, 3.137], "charge_+1": {"change_in_formation_energy_meV": [306, 0, -300], "the_same_at_the_conduction_band_meV": [314, 0, -308], "mean_distance_from_Al_to_its_4_nearest_C_Å": [1.956, 1.966, 1.976], "mean_distance_from_C_to_its_1_nearest_C_Å": [1.239, 1.24, 1.241]}, "charge_0": {"change_in_formation_energy_meV": [306, 0, -299], "mean_distance_from_Al_to_its_5_nearest_C_Å": [2.02, 2.032, 2.044], "mean_distance_from_C_to_its_1_nearest_C_Å": [1.277, 1.278, 1.28]}, "charge_-1": {"change_in_formation_energy_meV": [312, 0, -306], "mean_distance_from_Al_to_its_5_nearest_C_Å": [2.01, 2.022, 2.033], "mean_distance_from_C_to_its_1_nearest_C_Å": [1.338, 1.339, 1.341]}, "(+1/0)_between_different_centres_above_the_valence_band_eV": [1.471, 1.471, 1.471], "(0/-1)_above_the_valence_band_eV": [2.005, 1.998, 1.992]}, "biaxial_strain_on_(0 0 1)": {"strain_%": [-2.0, -1.0, 0.0, 1.0, 2.0], "stress_GPa": [-13.71, -6.58, 0.0, 6.06, 11.62], "volume_change_per_unit_strain": 1.8, "band_gap_eV": [2.986, 3.073, 3.146, 3.145, 3.042], "rise_of_the_valence_top_beyond_its_mean_slope_meV": [14, 3, 0, 62, 158], "charge_+1": {"change_in_formation_energy_meV": [594, 301, 0, -254, -493], "the_same_at_the_conduction_band_meV": [434, 228, 0, -255, -597], "mean_distance_from_Al_to_its_4_nearest_C_Å": [1.971, 1.969, 1.966, 1.966, 1.969], "mean_distance_from_C_to_its_1_nearest_C_Å": [1.23, 1.234, 1.24, 1.246, 1.25]}, "charge_0": {"change_in_formation_energy_meV": [872, 437, 0, -438, -874], "mean_distance_from_Al_to_its_5_nearest_C_Å": [2.005, 2.018, 2.032, 2.046, 2.059], "mean_distance_from_C_to_its_1_nearest_C_Å": [1.273, 1.276, 1.278, 1.281, 1.283]}, "charge_-1": {"change_in_formation_energy_meV": [717, 371, 0, -452, -949], "mean_distance_from_Al_to_its_5_nearest_C_Å": [1.996, 2.009, 2.022, 2.034, 2.046], "mean_distance_from_C_to_its_1_nearest_C_Å": [1.333, 1.336, 1.339, 1.342, 1.345]}, "(+1/0)_between_different_centres_above_the_valence_band_eV": [1.749, 1.607, 1.471, 1.287, 1.09], "(0/-1)_above_the_valence_band_eV": [1.844, 1.932, 1.998, 1.984, 1.923]}, "uniaxial_stress_along_[1 0 0]_unless_another_is_named": {"strain_%": [-1.0, 0.0, 1.0], "stress_GPa": [-5.12, 0.0, 4.87], "volume_change_per_unit_strain": 0.71, "band_gap_eV": [3.04, 3.146, 3.068], "rise_of_the_valence_top_beyond_its_mean_slope_meV": [55, 0, 50], "charge_+1": {"direction": ["[1 0 0]", null, "[0 1 0]"], "change_in_formation_energy_meV": [167, 0, -80], "the_same_at_the_conduction_band_meV": [61, 0, -158], "mean_distance_from_Al_to_its_4_nearest_C_Å": [1.969, 1.966, 1.97], "mean_distance_from_C_to_its_1_nearest_C_Å": [1.237, 1.24, 1.241]}, "charge_0": {"direction": ["[1 0 0]", null, "[1 1 0]"], "change_in_formation_energy_meV": [105, 0, -297], "mean_distance_from_Al_to_its_5_nearest_C_Å": [2.027, 2.032, 2.037], "mean_distance_from_C_to_its_1_nearest_C_Å": [1.278, 1.278, 1.28]}, "charge_-1": {"direction": ["[1 0 0]", null, "[1 1 0]"], "change_in_formation_energy_meV": [39, 0, -299], "mean_distance_from_Al_to_its_5_nearest_C_Å": [2.016, 2.022, 2.026], "mean_distance_from_C_to_its_1_nearest_C_Å": [1.339, 1.339, 1.342]}, "(+1/0)_between_different_centres_above_the_valence_band_eV": [1.408, 1.471, 1.254], "(0/-1)_above_the_valence_band_eV": [1.932, 1.998, 1.996]}}, "run_times": ["HSE06 relaxation and search for lower states of the perfect supercell, in the DFT code (400 atoms): 36 s on one H200.", "HSE06 relaxation and search for lower states, in the DFT code, 3 runs (401 atoms): 34 to 55 s each on one H100.", "HSE06 relaxations and searches for lower states under strain of the perfect supercell, in the DFT code, 4 runs (400 atoms): 63 to 113 s each on one H200.", "HSE06 relaxations and searches for lower states under strain, in the DFT code, 3 runs (401 atoms): 198 to 312 s each on one H100.", "HSE06 relaxations and searches for lower states under strain of the perfect supercell, in the DFT code (400 atoms): 61 s on one H100.", "DD-r²SCAN relaxation and search for lower states of the perfect supercell, in the DFT code (400 atoms): 45 s on one H100.", "DD-r²SCAN relaxation and search for lower states, in the DFT code, 3 runs (401 atoms): 47 to 52 s each on one H100.", "r²SCAN relaxation and search for lower states of the perfect supercell, in the DFT code (400 atoms): 122 s on 16 vCPUs (AMD EPYC).", "r²SCAN relaxation and search for lower states, in the DFT code, 3 runs (401 atoms): 169 to 480 s each on 16 vCPUs (AMD EPYC 9755)."]}